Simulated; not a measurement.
{"material": "Fm-3m PbTe(100) on Fm-3m GeTe(100)", "family": "junctions of semiconductors and insulators", "design": {"substrate": "GeTe Fm-3m", "film": "PbTe", "fit": 1}, "method": "One abrupt interface between two stoichiometric slabs in vacuum, at 0 K, with the film strained to the substrate. Indices are on the axes of each space group's standard setting. Each crystal was relaxed beforehand in r²SCAN+rVV10 in VASP. The learned potential PET-MAD ranked its faces and endings, and with D3 chose the arrangement, and but for magnetic metals and some other magnets set the film's thinning and inner displacements and each slab's far face, which DFT holds as they are. r²SCAN+rVV10 in our DFT code (PAW, 480 eV, dipole correction) relaxed up to 6 Å on each side of the interface, and the same atoms of each slab alone, for up to three pairs of endings. The values are those of the pair with the highest work of separation less the cost of its two cuts, which is the potential's less what the bare slabs gain in DFT. Band edges are those of the unstrained bulk crystals in HSE06, plus any spin–orbit shift, lined up by the atoms' potentials in each slab's middle, and followed to the interface along any field there. The spin–orbit shifts of GeTe and PbTe are HSE06's own, on that build. They're how far the whole zone's edges move, against the mean potential, when the coupling is turned on.", "check_against_measurements": {"summary": "The valence offsets were compared with published measurements on 103 pairs, whatever face was measured, and the conduction offsets on 40, many of them derived from measured gaps. They were 0.91 and 0.93 eV off (root mean square). Half of the valence offsets were within 0.38 eV, but 19 missed by over 1 eV, and the worst by 3.9 eV. Sorted afterwards, those with a face that is said to be made neutral by a partly filled plane, or with a warning of a field, did no better than predicting no change, and those with a gap of over 6 eV were about 1.2 eV off. The work and the dipole are unchecked. About a fifth of the library was added after this comparison: most of its magnets, ordered alloys and semimetals, every crystal of over 24 atoms, and those with Pr, Nd or a noble gas.", "properties": {"valence offset": {"bar": "missed, with a mean error in a change of 0.92 eV, against a bar of 0.35 and 1.76 for predicting no change", "least_change_taken_as_resolved": "0.95 eV"}, "conduction offset": {"bar": "missed, with a mean error in a change of 0.70 eV, against a bar of 0.35 and 1.42 for predicting no change", "least_change_taken_as_resolved": "0.95 eV"}}}, "known_limit": "Our DFT code often warns that a k-mesh, which is shifted off Γ, lacks the crystal's symmetry. For 107 bulk crystals with that warning, the HSE06 gaps were within 0.1 eV of VASP's. Its effect on the slabs is untested.", "warnings": ["Nothing tests how far the two crystals would react in time, or whether this interface could be grown. Other faces, endings or oxygen contents can give very different values."], "caution": "Some of these results are doubtful; see the notes after them.", "substrate": {"formula": "GeTe", "space_group": "Fm-3m", "lattice_lengths_A": [5.945, 5.945, 5.945], "face": "(100)", "cells_in_the_ending": 1, "outer_planes_before_relaxing": "GeTe, GeTe at 3.0 Å", "on_the_relaxed_bare_face": "each element's outermost atom lies at a depth of 0.0 Å for Te and 0.2 Å for Ge", "hse06_gap_eV": 0.26, "r2scan_rvv10_gap_without_spin_orbit_coupling_eV": 0.12, "spin_orbit_coupling_included": true, "bare_ionisation_energy_eV": 4.32, "bare_electron_affinity_eV": 4.05}, "film": {"formula": "PbTe", "space_group": "Fm-3m", "lattice_lengths_A": [6.508, 6.508, 6.508], "face": "(100)", "cells_in_the_ending": 1, "outer_planes_before_relaxing": "PbTe, PbTe at 3.3 Å", "on_the_relaxed_bare_face": "each element's outermost atom lies at a depth of 0.0 Å for Te and 0.1 Å for Pb", "note": "The lattice lengths are the unstrained crystal's, and the bare levels the strained film's.", "hse06_gap_eV": 0.2, "r2scan_rvv10_gap_without_spin_orbit_coupling_eV": 1.03, "spin_orbit_coupling_included": true, "bare_ionisation_energy_eV": 4.76, "bare_electron_affinity_eV": 4.56}, "fit": "4 cells of PbTe(100) on 5 of GeTe(100), with [01-1] along [01-3], in 88.3 Å² and 136 atoms; the film is strained by +2.1% and +2.1% in the plane and −0.1% along its normal", "values": {"valence_offset_eV": null, "conduction_offset_eV": null, "work_of_separation_J_per_m2": 0.43, "shortest_distance_across_A": 2.99, "interface_dipole_eV": null, "alignment": null}, "standard_errors": {}, "definitions": {"valence_offset_eV": "The film's valence edge less the substrate's.", "conduction_offset_eV": "The film's conduction edge less the substrate's.", "work_of_separation_J_per_m2": "The energy to part the interface into two relaxed slabs, with the film still strained.", "shortest_distance_across_A": "The shortest distance between an atom of the substrate and one of the film.", "interface_dipole_eV": "How far joining raises the film's levels against the substrate's, from where a common vacuum level puts them."}, "search": ["the learned potential PET-MAD, with D3's dispersion, relaxed 32 placings, and has a work of separation of 0.41 J/m² for this one", "GeTe ends, before relaxing and in one cell of its face, in GeTe, GeTe at 3.0 Å", "PbTe ends, before relaxing and in one cell of its face, in PbTe, PbTe at 3.3 Å"], "other_endings": [], "bonding": "shortest distance across 2.99 Å (Te–Ge, the film's atom first); contacts within 1.17 times their covalent radii and 0.7 Å of both atoms' shortest: Te–Ge 1.1 per nm² at 2.99 Å", "structure": {"cell_A": [[4.204, 8.407, 0.0], [-8.407, 4.204, 0.0], [0.0, 0.0, 57.6]], "symbols": "Ge Te Ge Te Ge Te Ge Te Ge Te Ge Te Ge Te Ge Te Ge Te Ge Te Ge Te Ge Te Ge Te Ge Te Ge Te Ge Te Ge Te Ge Te Ge Te Ge Te Ge Te Ge Te Ge Te Ge Te Ge Te Ge Te Ge Te Ge Te Ge Te Ge Te Ge Te Ge Te Ge Te Ge Te Ge Te Ge Te Ge Te Ge Te Ge Te Ge Te Pb Te Pb Te Pb Te Pb Te Pb Te Pb Te Pb Te Pb Te Pb Te Pb Te Pb Te Pb Te Pb Te Pb Te Pb Te Pb Te Pb Te Pb Te Pb Te Pb Te Pb Te Pb Te Pb Te Pb Te Pb Te Pb Te Pb Te Pb Te", "substrate_atoms": 80, "positions_from_the_learned_potential_A": [[-2.1, 6.47, 7.14], [-4.2, 4.08, 6.97], [-4.21, 4.3, 9.8], [-2.1, 6.2, 9.92], [-2.1, 6.31, 12.94], [-4.2, 4.2, 12.94], [-4.2, 4.2, 15.92], [-2.1, 6.31, 15.92], [-2.1, 6.31, 18.89], [-4.2, 4.2, 18.89], [-4.2, 4.2, 21.86], [-2.1, 6.31, 21.86], [-2.12, 6.37, 24.91], [-4.21, 4.12, 24.86], [-4.2, 4.39, 28.0], [-2.09, 6.19, 27.81], [-2.1, 10.68, 7.14], [-4.2, 8.29, 6.97], [-4.21, 8.5, 9.8], [-2.1, 10.41, 9.92], [-2.1, 10.51, 12.94], [-4.2, 8.41, 12.94], [-4.2, 8.41, 15.92], [-2.1, 10.51, 15.92], [-2.1, 10.51, 18.89], [-4.2, 8.41, 18.89], [-4.2, 8.41, 21.86], [-2.1, 10.51, 21.86], [-2.09, 10.65, 24.95], [-4.19, 8.31, 24.91], [-4.16, 8.61, 27.72], [-2.09, 10.44, 27.76], [-6.3, 6.47, 7.14], [-4.2, 12.49, 6.97], [-0.0, 0.09, 9.8], [-6.3, 6.2, 9.92], [-6.31, 6.31, 12.94], [0.0, 0.0, 12.94], [0.0, 0.0, 15.92], [-6.31, 6.31, 15.92], [-6.31, 6.31, 18.89], [0.0, 0.0, 18.89], [0.0, 0.0, 21.86], [-6.31, 6.31, 21.86], [-6.27, 6.38, 24.96], [-4.21, 12.52, 24.94], [-0.03, 0.22, 27.76], [-6.3, 6.21, 27.81], [2.1, 6.47, 7.14], [0.0, 4.08, 6.97], [-0.0, 4.3, 9.8], [2.1, 6.2, 9.92], [2.1, 6.31, 12.94], [0.0, 4.2, 12.94], [0.0, 4.2, 15.92], [2.1, 6.31, 15.92], [2.1, 6.31, 18.89], [0.0, 4.2, 18.89], [0.0, 4.2, 21.86], [2.1, 6.31, 21.86], [2.1, 6.39, 24.93], [0.0, 4.1, 24.89], [0.02, 4.35, 27.68], [2.11, 6.21, 27.69], [-2.1, 2.27, 7.14], [0.0, 8.29, 6.97], [-0.0, 8.5, 9.8], [-2.1, 2.0, 9.92], [-2.1, 2.1, 12.94], [0.0, 8.41, 12.94], [0.0, 8.41, 15.92], [-2.1, 2.1, 15.92], [-2.1, 2.1, 18.89], [0.0, 8.41, 18.89], [0.0, 8.41, 21.86], [-2.1, 2.1, 21.86], [-2.14, 2.22, 24.89], [-0.01, 8.3, 24.9], [-0.02, 8.56, 27.7], [-2.14, 2.01, 27.78], [-1.1, 5.58, 50.49], [2.05, 6.59, 50.63], [2.07, 6.6, 47.54], [-1.1, 5.54, 47.44], [-1.09, 5.56, 44.12], [2.06, 6.61, 44.12], [2.06, 6.61, 40.87], [-1.09, 5.56, 40.87], [-1.09, 5.56, 37.62], [2.06, 6.61, 37.62], [2.05, 6.62, 34.29], [-1.1, 5.52, 34.31], [-1.19, 5.71, 31.13], [2.07, 6.59, 31.24], [1.0, 9.79, 50.49], [-0.05, 2.39, 50.63], [-0.03, 2.4, 47.54], [1.0, 9.74, 47.44], [1.01, 9.76, 44.12], [-0.04, 2.4, 44.12], [-0.04, 2.4, 40.87], [1.01, 9.76, 40.87], [1.01, 9.76, 37.62], [-0.04, 2.4, 37.62], [-0.03, 2.41, 34.27], [0.98, 9.73, 34.31], [1.16, 9.87, 31.13], [-0.06, 2.35, 31.2], [-5.31, 7.68, 50.49], [-2.15, 8.7, 50.63], [-2.14, 8.7, 47.54], [-5.3, 7.64, 47.44], [-5.3, 7.66, 44.12], [-2.14, 8.71, 44.12], [-2.14, 8.71, 40.87], [-5.3, 7.66, 40.87], [-5.3, 7.66, 37.62], [-2.14, 8.71, 37.62], [-2.13, 8.71, 34.27], [-5.31, 7.61, 34.28], [-5.24, 7.77, 31.12], [-2.18, 8.65, 31.19], [-3.21, 11.89, 50.49], [-4.25, 4.49, 50.63], [-4.24, 4.5, 47.54], [-3.2, 11.85, 47.44], [-3.19, 11.86, 44.12], [-4.24, 4.51, 44.12], [-4.24, 4.51, 40.87], [-3.19, 11.86, 40.87], [-3.19, 11.86, 37.62], [-4.24, 4.51, 37.62], [-4.25, 4.51, 34.33], [-3.18, 11.83, 34.28], [-3.29, 11.94, 31.12], [-4.22, 4.45, 30.99]], "relaxed_positions_A": [[-2.1, 6.47, 7.14], [-4.2, 4.08, 6.97], [-4.21, 4.3, 9.8], [-2.1, 6.2, 9.92], [-2.1, 6.31, 12.94], [-4.2, 4.2, 12.94], [-4.2, 4.2, 15.92], [-2.1, 6.31, 15.92], [-2.1, 6.31, 18.89], [-4.2, 4.2, 18.89], [-4.2, 4.2, 21.86], [-2.1, 6.31, 21.86], [-2.11, 6.37, 24.94], [-4.21, 4.18, 24.88], [-4.19, 4.4, 28.02], [-2.09, 6.25, 27.86], [-2.1, 10.68, 7.14], [-4.2, 8.29, 6.97], [-4.21, 8.5, 9.8], [-2.1, 10.41, 9.92], [-2.1, 10.51, 12.94], [-4.2, 8.41, 12.94], [-4.2, 8.41, 15.92], [-2.1, 10.51, 15.92], [-2.1, 10.51, 18.89], [-4.2, 8.41, 18.89], [-4.2, 8.41, 21.86], [-2.1, 10.51, 21.86], [-2.08, 10.66, 24.98], [-4.19, 8.36, 24.92], [-4.16, 8.61, 27.71], [-2.1, 10.5, 27.82], [-6.3, 6.47, 7.14], [-4.2, 12.49, 6.97], [-0.0, 0.09, 9.8], [-6.3, 6.2, 9.92], [-6.31, 6.31, 12.94], [0.0, 0.0, 12.94], [0.0, 0.0, 15.92], [-6.31, 6.31, 15.92], [-6.31, 6.31, 18.89], [0.0, 0.0, 18.89], [0.0, 0.0, 21.86], [-6.31, 6.31, 21.86], [-6.26, 6.39, 25.0], [-4.22, 12.58, 24.94], [-0.02, 0.22, 27.74], [-6.31, 6.28, 27.86], [2.1, 6.47, 7.14], [0.0, 4.08, 6.97], [-0.0, 4.3, 9.8], [2.1, 6.2, 9.92], [2.1, 6.31, 12.94], [0.0, 4.2, 12.94], [0.0, 4.2, 15.92], [2.1, 6.31, 15.92], [2.1, 6.31, 18.89], [0.0, 4.2, 18.89], [0.0, 4.2, 21.86], [2.1, 6.31, 21.86], [2.1, 6.41, 24.95], [-0.01, 4.14, 24.89], [0.03, 4.35, 27.69], [2.1, 6.25, 27.73], [-2.1, 2.27, 7.14], [0.0, 8.29, 6.97], [-0.0, 8.5, 9.8], [-2.1, 2.0, 9.92], [-2.1, 2.1, 12.94], [0.0, 8.41, 12.94], [0.0, 8.41, 15.92], [-2.1, 2.1, 15.92], [-2.1, 2.1, 18.89], [0.0, 8.41, 18.89], [0.0, 8.41, 21.86], [-2.1, 2.1, 21.86], [-2.14, 2.23, 24.92], [-0.01, 8.36, 24.91], [-0.02, 8.58, 27.7], [-2.15, 2.07, 27.83], [-1.11, 5.56, 50.44], [2.04, 6.57, 50.59], [2.06, 6.57, 47.49], [-1.1, 5.51, 47.39], [-1.1, 5.53, 44.07], [2.05, 6.58, 44.07], [2.05, 6.58, 40.82], [-1.1, 5.53, 40.82], [-1.1, 5.53, 37.57], [2.05, 6.58, 37.57], [2.04, 6.63, 34.3], [-1.11, 5.52, 34.3], [-1.19, 5.69, 31.16], [2.08, 6.59, 31.25], [0.99, 9.76, 50.44], [-0.06, 2.36, 50.59], [-0.04, 2.37, 47.49], [1.0, 9.72, 47.39], [1.0, 9.73, 44.07], [-0.05, 2.38, 44.07], [-0.05, 2.38, 40.82], [1.0, 9.73, 40.82], [1.0, 9.73, 37.57], [-0.05, 2.38, 37.57], [-0.04, 2.42, 34.25], [1.0, 9.74, 34.29], [1.14, 9.86, 31.15], [-0.05, 2.36, 31.18], [-5.31, 7.66, 50.44], [-2.16, 8.67, 50.59], [-2.14, 8.68, 47.49], [-5.31, 7.61, 47.39], [-5.3, 7.63, 44.07], [-2.15, 8.68, 44.07], [-2.15, 8.68, 40.82], [-5.3, 7.63, 40.82], [-5.3, 7.63, 37.57], [-2.15, 8.68, 37.57], [-2.13, 8.72, 34.25], [-5.31, 7.61, 34.27], [-5.24, 7.78, 31.17], [-2.17, 8.66, 31.18], [-3.21, 11.86, 50.44], [-4.26, 4.47, 50.59], [-4.24, 4.47, 47.49], [-3.2, 11.82, 47.39], [-3.2, 11.83, 44.07], [-4.25, 4.48, 44.07], [-4.25, 4.48, 40.82], [-3.2, 11.83, 40.82], [-3.2, 11.83, 37.57], [-4.25, 4.48, 37.57], [-4.25, 4.51, 34.32], [-3.18, 11.82, 34.27], [-3.3, 11.94, 31.16], [-4.22, 4.46, 31.01]], "largest_force_eV_per_A": 0.026}, "notes_on_the_results": {"warnings": ["Spin–orbit coupling may close or invert GeTe's gap, so its edges may be out by a few tenths of an eV.", "Spin–orbit coupling may close or invert PbTe's gap, so its edges may be out by a few tenths of an eV.", "The comparison with measurements had no search of the whole zone, and took every spin–orbit shift from r²SCAN, so it doesn't test how the edges of GeTe and PbTe are found here."], "why_null": "Values of valence_offset_eV, conduction_offset_eV, interface_dipole_eV and alignment that aren't known to be sound are left out."}, "run_times": ["structure search with the learned potential PET-MAD and D3 (136 atoms): 184 s on 16 vCPUs (AMD EPYC).", "r²SCAN+rVV10 potentials and edges of a bulk crystal in our DFT code, 2 runs (2 atoms): 3 to 8 s each on 16 vCPUs (AMD EPYC, Intel Xeon).", "HSE06 band edges of a bulk crystal in our DFT code, 2 runs (2 atoms): 5 to 7 s each on 16 vCPUs (AMD EPYC).", "r²SCAN+rVV10 relaxation of a slab in our DFT code, 3 runs (56 to 136 atoms): 42 to 661 s each on 16 vCPUs (Intel Xeon).", "r²SCAN+rVV10 single point of a slab in our DFT code, 3 runs (56 to 136 atoms): 43 to 203 s each on 16 vCPUs (Intel Xeon).", "HSE06 band edges of GeTe, at listed points and over the zone, in our DFT code (2 atoms): 10 s on 16 vCPUs (AMD EPYC).", "HSE06 band edges of GeTe over the zone, without and with spin–orbit coupling, each started from r²SCAN, in our DFT code (2 atoms): 27 s on 16 vCPUs (Intel Xeon).", "HSE06 band edges of PbTe, at listed points and over the zone, in our DFT code (2 atoms): 8 s on 16 vCPUs (AMD EPYC).", "HSE06 band edges of PbTe over the zone, without and with spin–orbit coupling, each started from r²SCAN, in our DFT code (2 atoms): 23 s on 16 vCPUs (Intel Xeon)."]}